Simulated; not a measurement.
{"formula": "Mn4Al13Si4", "space_group": "F-43m", "property": "plasma frequency and Fermi velocity", "method": {"name": "r²SCAN", "program": "The DFT code and BoltzTraP2 26.3.1", "known_error": "In our tests on 28 metals, its plasma frequencies missed the measured ones by 13% in the median and were mostly too high, most of all in the magnets Fe and FeSn, at 1.7 and 2.6 times the measured."}, "notes": ["BoltzTraP2 interpolated the bands from 189 irreducible k-points. The sums over the Fermi surface are at 300 K, without spin–orbit coupling, averaged over magnetic domains. The plasma frequency is Drude's, unscreened. All electrons are taken to have one mean free path λ, which isn't calculated. Correlations that make electrons heavier are left out.", "These are the figures of the magnetic order that is given, and can change much with that order.", "The remaining notes are on the crystal's structure and ground state.", "r²SCAN can give a metal moments that are too large, or that the real one lacks, and can choose the wrong order."], "caution": "The crystal's structure or ground state is in some doubt; see the notes after the results.", "values": {"plasma_frequency_eV": 1.76, "rms_fermi_velocity_1e5_m_per_s": 2.78, "resistivity_times_mean_free_path_1e-16_ohm_m2": 51.3, "spin_polarisation_of_current_percent": -11}, "structure": {"cell": {"a": 10.761}, "sites": [["Mn", "16e", 0.343, 0.343, 0.343], ["Al", "4a", 0, 0, 0], ["Al", "24f", 0.3058, 0, 0], ["Al", "24g", 0.5605, 0.25, 0.25], ["Si", "16e", 0.1289, 0.1289, 0.1289]], "relaxed_in": "r²SCAN", "starting_structure": "a guess, made by putting other elements into another crystal's structure, and relaxing or resizing it with learned potentials"}, "ground_state": {"method": "r²SCAN", "program": "dft", "energy_above_hull_meV_per_atom": 48, "magnetic_order": "ferrimagnetic", "kind_of_order_is_decided_in_this_method": false}, "notes_on_the_results": {"notes": ["The mean plasma frequency is 1.17 eV for the majority spin and 1.31 eV for the minority spin, which add in squares. In these sums the two spins have 0.16 and 0.07 states per eV and atom, with root-mean-square velocities of 2.21 and 3.85 × 10⁵ m/s. With one relaxation time, the current's spin polarisation is 11%, in favour of the minority spin.", "The remaining notes are on the crystal's structure and ground state.", "The magnetic order is undecided, since the lowest states are too close to rank with confidence.", "In its magnetic order, a distortion strains the crystal by up to 0.3% and shifts atoms by up to 0.03 Å, which is averaged out in the structure that is given."]}, "run_times": {"this_property": ["r²SCAN single point with band energies, 5 runs (21 atoms, 432 k-points, spin-polarised): from 37 s (bands at 32 k-points) to 1.7 min (bands at 320 k-points) on 16 vCPUs (AMD EPYC), summing to 5.6 min.", "BoltzTraP2, band interpolation and Boltzmann transport, 3 runs (21 atoms): from 4 s (13 bands, 32 irreducible k-points) to 4 s (14 bands, 189 irreducible k-points) on 4 vCPUs (AMD EPYC), summing to 12 s.", "Together these used 91 vCPU-minutes."]}}